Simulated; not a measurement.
{"formula": "Fr2MnVS4", "space_group": "C2/c", "property": "a calculation that gave no result", "of": {"calculation": "a fit to the energies of spin orders", "settings": {"transition": "Néel"}}, "method": {"name": "a fit to the energies of spin orders, for the crystal as relaxed in r²SCAN+rVV10", "program": "The DFT code for the ground state"}, "notes": ["The remaining notes are on the crystal's structure and ground state.", "Nearly all the compounds of Fr from which the hull is built are copies of like elements' compounds, so a missing competing phase is likelier than usual.", "Without a U, the gap in r²SCAN+rVV10 of a compound with moments on an open d shell can be several times too narrow.", "r²SCAN+rVV10 can choose the wrong magnetic order, or give one to a crystal that really has none."], "caution": "The crystal's structure or ground state is in some doubt; see the notes after the results.", "structure": {"cell": {"a": 13.777, "b": 5.591, "c": 14.335, "beta": 117.6}, "sites": [["Fr", "8f", 0.1543, 0.2338, 0.076], ["Mn", "4e", 0, 0.005, 0.25], ["V", "4e", 0, 0.5044, 0.25], ["S", "8f", 0.0883, 0.2656, 0.6885], ["S", "8f", 0.1168, 0.2802, 0.3791]], "relaxed_in": "r²SCAN+rVV10", "starting_structure": "a guess, made by putting other elements into another crystal's structure, with its cell estimated from like compounds, by learned potentials and a fit to DFT's volumes"}, "ground_state": {"method": "r²SCAN+rVV10", "program": "dft", "energy_above_hull_meV_per_atom": 14, "magnetic_order": "antiferromagnetic", "kind_of_order_is_decided_in_this_method": false}, "notes_on_the_results": {"notes": ["The calculation in r²SCAN+rVV10 gave no ordering temperature. The couplings were to be fitted to the energies of collinear orders. 13 runs were made, in cells of up to 64 atoms, of which 10 are left out, for moments that changed their sizes or directions. The k-meshes have 12 to 24 points. That leaves too few to fix the couplings, so there are no values. Spins that turn over or change size with their order don't follow a Heisenberg model.", "The remaining notes are on the crystal's structure and ground state.", "The crystal's relaxation began in space group Fddd with 16 atoms in the primitive cell, and didn't keep that symmetry.", "The pattern of the opposed spins is in doubt, since the order that was lowest in rougher runs seems to lack a change of structure by which the ground state gained."]}, "run_times": {"this_calculation": ["r²SCAN+rVV10 single point, 13 runs (spin-polarised): from 79 s (32 atoms, 24 k-points) to 9.5 min (64 atoms, 12 k-points) on 16 vCPUs (Intel Xeon), summing to 60 min."]}}